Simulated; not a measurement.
{"material": "I4₁/a HfGeO₄(001) on Fd-3m Y₂Ti₂O₇(100)", "family": "junctions of semiconductors and insulators", "design": {"substrate": "Y2Ti2O7", "film": "HfGeO4", "fit": 1}, "method": "One abrupt interface between two stoichiometric slabs in vacuum, at 0 K, with the film strained to the substrate. Indices are on the axes of each space group's standard setting. Each crystal was relaxed beforehand in r²SCAN+rVV10 in VASP. The learned potential PET-MAD ranked its faces and endings, and with D3 chose the arrangement, and but for magnetic metals and some other magnets set the film's thinning and inner displacements and each slab's far face, which DFT holds as they are. r²SCAN+rVV10 in our DFT code (PAW, 480 eV, dipole correction) relaxed up to 6 Å on each side of the interface, and the same atoms of each slab alone, for up to three pairs of endings. The values are those of the pair with the highest work of separation less the cost of its two cuts, which is the potential's less what the bare slabs gain in DFT. Band edges are those of the unstrained bulk crystals in HSE06, plus any spin–orbit shift from r²SCAN in VASP, lined up by the atoms' potentials in each slab's middle, and followed to the interface along any field there.", "check_against_measurements": {"summary": "The valence offsets were compared with published measurements on 103 pairs, whatever face was measured, and the conduction offsets on 40, many of them derived from measured gaps. They were 0.91 and 0.93 eV off (root mean square). Half of the valence offsets were within 0.38 eV, but 19 missed by over 1 eV, and the worst by 3.9 eV. Sorted afterwards, those with a face that is said to be made neutral by a partly filled plane, or with a warning of a field, did no better than predicting no change, and those with a gap of over 6 eV were about 1.2 eV off. The work and the dipole are unchecked. About a fifth of the library was added after this comparison: most of its magnets, ordered alloys and semimetals, every crystal of over 24 atoms, and those with Pr, Nd or a noble gas.", "properties": {"valence offset": {"bar": "missed, with a mean error in a change of 0.92 eV, against a bar of 0.35 and 1.76 for predicting no change", "least_change_taken_as_resolved": "0.95 eV"}, "conduction offset": {"bar": "missed, with a mean error in a change of 0.70 eV, against a bar of 0.35 and 1.42 for predicting no change", "least_change_taken_as_resolved": "0.95 eV"}}}, "known_limit": "Our DFT code often warns that a k-mesh, which is shifted off Γ, lacks the crystal's symmetry. For 107 bulk crystals with that warning, the HSE06 gaps were within 0.1 eV of VASP's. Its effect on the slabs is untested.", "warnings": ["Nothing tests how far the two crystals would react in time, or whether this interface could be grown. Other faces, endings or oxygen contents can give very different values."], "caution": "Some of these results are doubtful; see the notes after them.", "substrate": {"formula": "Y2Ti2O7", "space_group": "Fd-3m", "lattice_lengths_A": [10.079, 10.079, 10.079], "face": "(100)", "cells_in_the_ending": 1, "outer_planes_before_relaxing": "O₂, YTi at 1.3 Å, O at 2.1 Å, O₃ at 2.5 Å (the cut goes through a plane of O₅, and leaves it partly filled, with O₂)", "on_the_relaxed_bare_face": "each element's outermost atom lies at a depth of 0.0 Å for O, 0.9 Å for Y and 0.9 Å for Ti", "hse06_gap_eV": 4.5, "r2scan_rvv10_gap_without_spin_orbit_coupling_eV": 3.29, "spin_orbit_coupling_included": true, "bare_ionisation_energy_eV": 8.94, "bare_electron_affinity_eV": 4.44}, "film": {"formula": "HfGeO4", "space_group": "I4_1/a", "lattice_lengths_A": [4.846, 4.846, 10.453], "face": "(001)", "cells_in_the_ending": 1, "outer_planes_before_relaxing": "O₂, HfGe at 0.9 Å, O₂ at 1.7 Å, O₂ at 2.6 Å", "on_the_relaxed_bare_face": "each element's outermost atom lies at a depth of 0.0 Å for O, 0.7 Å for Ge and 0.9 Å for Hf", "note": "The lattice lengths are the unstrained crystal's, and the bare levels the strained film's.", "hse06_gap_eV": 6.24, "r2scan_rvv10_gap_without_spin_orbit_coupling_eV": 5.04, "spin_orbit_coupling_included": true, "bare_ionisation_energy_eV": 8.91, "bare_electron_affinity_eV": 2.67}, "fit": "2 cells of HfGeO₄(001) on 1 of Y₂Ti₂O₇(100), with [110] along [011], in 50.8 Å² and 172 atoms; the film is strained by +4.0% and +4.0% in the plane and −3.1% along its normal", "values": {"valence_offset_eV": 0.28, "conduction_offset_eV": 2.02, "work_of_separation_J_per_m2": 1.91, "shortest_distance_across_A": 2.04, "interface_dipole_eV": 0.24, "alignment": "staggered (type II), with the lower conduction edge in Y₂Ti₂O₇ and the higher valence edge in HfGeO₄"}, "standard_errors": {}, "definitions": {"valence_offset_eV": "The film's valence edge less the substrate's.", "conduction_offset_eV": "The film's conduction edge less the substrate's.", "work_of_separation_J_per_m2": "The energy to part the interface into two relaxed slabs, with the film still strained.", "shortest_distance_across_A": "The shortest distance between an atom of the substrate and one of the film.", "interface_dipole_eV": "How far joining raises the film's levels against the substrate's, from where a common vacuum level puts them."}, "search": ["the learned potential PET-MAD, with D3's dispersion, relaxed 48 placings of 2 pairs of endings, and has a work of separation of 1.91 J/m² for this one", "Y₂Ti₂O₇ ends, before relaxing and in one cell of its face, in O₂, YTi at 1.3 Å, O at 2.1 Å, O₃ at 2.5 Å (the cut goes through a plane of O₅, and leaves it partly filled, with O₂)", "HfGeO₄ ends, before relaxing and in one cell of its face, in O₂, HfGe at 0.9 Å, O₂ at 1.7 Å, O₂ at 2.6 Å"], "other_endings": ["in the same DFT with Y₂Ti₂O₇ ending in O, YTi at 1.3 Å, O at 2.1 Å, O₄ at 2.5 Å (the cut goes through a plane of O₅, and leaves it partly filled, with O), which ranks 0.26 J/m² behind: valence offset −1.72 eV, conduction offset +0.02 eV, dipole +0.04 eV and work of separation 1.52 J/m², with a bare ionisation energy of 7.15 eV for Y₂Ti₂O₇ and Hf–O nearest across (its joined cell's furthest atom, of O, moved 0.81 Å)"], "bonding": "shortest distance across 2.04 Å (Hf–O, the film's atom first); contacts within 1.17 times their covalent radii and 0.7 Å of both atoms' shortest: Hf–O 3.9 per nm² at 2.04–2.07 Å, O–Ti 2.0 per nm² at 2.05 Å, O–Y 3.9 per nm² at 2.27–2.37 Å", "structure": {"cell_A": [[7.127, 0.0, 0.0], [0.0, 7.127, 0.0], [0.0, 0.0, 53.76]], "symbols": "O O Y Ti O O O O O Y Y Ti Ti O O O O O O O Y Y Ti Ti O O O O O O O Y Y Ti Ti O O O O O O O Y Y Ti Ti O O O O O O O Y Y Ti Ti O O O O O O O Y Y Ti Ti O O O O O O O Y Y Ti Ti O O O O O Y Ti O O O O Hf Ge O O O O Hf Ge O O O O Hf Ge O O O O Hf Ge O O O O Hf Ge O O O O Hf Ge O O O O Hf Ge O O O O Hf Ge O O O O Hf Ge O O O O Hf Ge O O O O Hf Ge O O O O Hf Ge O O O O Hf Ge O O O O Hf Ge O O", "substrate_atoms": 88, "positions_from_the_learned_potential_A": [[1.43, 5.57, 6.99], [1.44, 1.56, 6.99], [1.88, 3.56, 7.91], [1.34, 7.12, 7.9], [6.94, 0.0, 9.03], [0.25, 3.56, 9.24], [2.25, 1.29, 9.32], [2.25, 5.83, 9.32], [3.55, 3.56, 9.73], [0.09, 5.35, 10.41], [0.08, 1.78, 10.41], [3.37, 1.83, 10.59], [3.37, 5.29, 10.59], [3.6, 7.13, 11.36], [0.04, 7.13, 11.78], [5.12, 2.1, 11.55], [2.04, 5.02, 11.79], [5.12, 5.03, 11.55], [2.04, 2.11, 11.78], [0.02, 3.56, 12.31], [5.34, 0.0, 12.92], [1.76, 0.0, 13.03], [1.8, 3.56, 13.14], [5.43, 3.56, 12.9], [3.56, 3.56, 13.8], [3.56, -0.0, 14.25], [5.67, 5.02, 14.25], [1.46, 2.1, 14.25], [5.67, 2.1, 14.25], [1.46, 5.02, 14.25], [7.13, -0.0, 14.71], [3.56, 1.78, 15.51], [3.56, 5.35, 15.51], [-0.0, 5.35, 15.51], [-0.0, 1.78, 15.51], [-0.0, 3.56, 16.32], [3.56, 3.56, 16.77], [1.46, 5.67, 16.77], [5.67, 1.46, 16.77], [1.46, 1.46, 16.77], [5.67, 5.67, 16.77], [3.56, -0.0, 17.23], [1.78, 3.56, 18.03], [5.35, 3.56, 18.03], [5.35, -0.0, 18.03], [1.78, -0.0, 18.03], [0.0, 0.0, 18.84], [7.13, 3.56, 19.29], [2.1, 1.46, 19.29], [5.02, 5.67, 19.29], [2.1, 5.67, 19.29], [5.02, 1.46, 19.29], [3.56, 3.56, 19.75], [0.0, 5.35, 20.55], [0.0, 1.78, 20.55], [3.56, 1.78, 20.55], [3.56, 5.35, 20.55], [3.56, -0.0, 21.36], [0.0, 0.0, 21.81], [5.02, 2.1, 21.81], [2.1, 5.02, 21.81], [5.02, 5.02, 21.81], [2.1, 2.1, 21.81], [-0.0, 3.56, 22.27], [5.31, 7.11, 23.03], [1.78, 7.1, 23.14], [1.85, 3.53, 23.17], [5.36, 3.56, 22.94], [3.59, 3.55, 23.76], [3.6, 7.1, 24.28], [5.61, 5.01, 24.33], [1.54, 2.07, 24.47], [5.62, 2.08, 24.24], [1.57, 5.02, 24.54], [0.05, 7.1, 24.73], [3.66, 1.78, 25.63], [3.65, 5.31, 25.66], [6.97, 5.26, 25.51], [6.92, 1.78, 25.46], [0.03, 3.5, 26.26], [3.84, 3.54, 26.79], [5.69, 1.33, 26.71], [5.96, 5.82, 26.89], [3.49, 7.1, 27.05], [5.62, 3.4, 28.15], [4.95, 7.04, 28.21], [4.9, 5.36, 29.04], [5.91, 1.32, 29.11], [5.42, 4.96, 46.77], [2.1, 5.26, 46.77], [0.2, 5.11, 45.85], [3.76, 5.11, 46.11], [0.49, 3.12, 45.22], [7.03, 7.1, 45.21], [1.6, 5.32, 44.19], [5.92, 4.9, 44.19], [1.98, 3.33, 43.42], [1.98, 6.89, 43.41], [0.42, 0.15, 42.59], [7.1, 2.94, 42.59], [1.73, 4.72, 41.71], [5.79, 5.5, 41.71], [3.76, 5.11, 40.86], [0.19, 5.11, 40.86], [0.58, 6.64, 40.02], [6.93, 3.58, 40.02], [5.15, 5.36, 39.18], [2.37, 4.86, 39.18], [1.98, 6.89, 38.33], [1.98, 3.33, 38.33], [0.44, 3.72, 37.48], [7.07, 6.5, 37.48], [5.29, 4.72, 36.65], [2.23, 5.5, 36.65], [0.19, 5.11, 35.8], [3.76, 5.11, 35.8], [0.58, 3.08, 34.95], [6.94, 7.12, 34.99], [1.59, 5.34, 34.06], [5.91, 4.88, 34.12], [1.98, 3.33, 33.21], [1.98, 6.9, 33.25], [0.4, 0.15, 32.49], [7.1, 2.99, 32.42], [1.85, 4.75, 31.46], [5.82, 5.44, 31.58], [3.89, 5.14, 30.8], [0.27, 5.11, 30.67], [0.51, 6.68, 29.94], [0.05, 3.58, 29.8], [1.86, 1.4, 46.77], [5.66, 1.7, 46.77], [3.76, 1.55, 45.85], [0.2, 1.55, 46.11], [4.06, 6.69, 45.22], [3.46, 3.53, 45.21], [5.16, 1.76, 44.19], [2.36, 1.33, 44.19], [5.54, 6.89, 43.42], [5.54, 3.33, 43.41], [3.98, 3.71, 42.59], [3.54, 6.5, 42.59], [5.29, 1.15, 41.71], [2.23, 1.94, 41.71], [0.19, 1.55, 40.86], [3.76, 1.55, 40.86], [4.15, 3.08, 40.02], [3.37, 0.01, 40.02], [1.58, 1.8, 39.18], [5.93, 1.3, 39.18], [5.54, 3.33, 38.33], [5.54, 6.89, 38.33], [4.01, 0.15, 37.48], [3.51, 2.94, 37.48], [1.73, 1.15, 36.65], [5.79, 1.94, 36.65], [3.76, 1.55, 35.8], [0.19, 1.55, 35.8], [4.13, 6.66, 34.97], [3.37, 3.57, 34.96], [5.19, 1.78, 34.14], [2.37, 1.33, 34.07], [5.55, 6.9, 33.3], [5.57, 3.32, 33.28], [4.02, 3.67, 32.45], [3.54, 6.54, 32.43], [5.29, 1.23, 31.64], [2.15, 1.88, 31.45], [0.06, 1.44, 30.75], [3.76, 1.63, 30.71], [4.0, 3.17, 29.88], [3.64, 0.11, 29.8]], "relaxed_positions_A": [[1.43, 5.57, 6.99], [1.44, 1.56, 6.99], [1.88, 3.56, 7.91], [1.34, 7.12, 7.9], [6.94, 0.0, 9.03], [0.25, 3.56, 9.24], [2.25, 1.29, 9.32], [2.25, 5.83, 9.32], [3.55, 3.56, 9.73], [0.09, 5.35, 10.41], [0.08, 1.78, 10.41], [3.37, 1.83, 10.59], [3.37, 5.29, 10.59], [3.6, 7.13, 11.36], [0.04, 7.13, 11.78], [5.12, 2.1, 11.55], [2.04, 5.02, 11.79], [5.12, 5.03, 11.55], [2.04, 2.11, 11.78], [0.02, 3.56, 12.31], [5.34, 0.0, 12.92], [1.76, 0.0, 13.03], [1.8, 3.56, 13.14], [5.43, 3.56, 12.9], [3.56, 3.56, 13.8], [3.56, 0.0, 14.25], [5.67, 5.02, 14.25], [1.46, 2.1, 14.25], [5.67, 2.1, 14.25], [1.46, 5.02, 14.25], [7.13, 0.0, 14.71], [3.56, 1.78, 15.51], [3.56, 5.35, 15.51], [0.0, 5.35, 15.51], [0.0, 1.78, 15.51], [0.0, 3.56, 16.32], [3.56, 3.56, 16.77], [1.46, 5.67, 16.77], [5.67, 1.46, 16.77], [1.46, 1.46, 16.77], [5.67, 5.67, 16.77], [3.56, 0.0, 17.23], [1.78, 3.56, 18.03], [5.35, 3.56, 18.03], [5.35, 0.0, 18.03], [1.78, 0.0, 18.03], [0.0, 0.0, 18.84], [7.13, 3.56, 19.29], [2.1, 1.46, 19.29], [5.02, 5.67, 19.29], [2.1, 5.67, 19.29], [5.02, 1.46, 19.29], [3.56, 3.56, 19.75], [0.0, 5.35, 20.55], [0.0, 1.78, 20.55], [3.56, 1.78, 20.55], [3.56, 5.35, 20.55], [3.56, 0.0, 21.36], [0.0, 0.0, 21.81], [5.02, 2.1, 21.81], [2.1, 5.02, 21.81], [5.02, 5.02, 21.81], [2.1, 2.1, 21.81], [0.0, 3.56, 22.27], [5.31, 7.11, 23.03], [1.78, 7.1, 23.14], [1.84, 3.53, 23.17], [5.35, 3.56, 22.94], [3.59, 3.55, 23.75], [3.6, 7.1, 24.28], [5.62, 5.01, 24.32], [1.54, 2.07, 24.47], [5.62, 2.08, 24.24], [1.56, 5.03, 24.52], [0.04, 7.1, 24.73], [3.66, 1.78, 25.63], [3.67, 5.32, 25.67], [6.97, 5.27, 25.51], [6.91, 1.78, 25.46], [0.01, 3.51, 26.25], [3.85, 3.54, 26.78], [5.69, 1.33, 26.71], [5.92, 5.82, 26.86], [3.5, 7.11, 27.04], [5.62, 3.39, 28.14], [4.95, 7.05, 28.23], [4.91, 5.35, 29.04], [5.92, 1.33, 29.11], [5.43, 4.96, 46.77], [2.1, 5.26, 46.77], [0.2, 5.11, 45.85], [3.76, 5.11, 46.11], [0.5, 3.12, 45.22], [7.03, 7.1, 45.21], [1.6, 5.32, 44.19], [5.93, 4.9, 44.19], [1.98, 3.33, 43.42], [1.98, 6.89, 43.41], [0.42, 0.15, 42.59], [7.11, 2.94, 42.59], [1.73, 4.72, 41.71], [5.79, 5.5, 41.71], [3.76, 5.11, 40.86], [0.2, 5.11, 40.86], [0.59, 6.64, 40.02], [6.94, 3.58, 40.01], [5.15, 5.36, 39.18], [2.37, 4.86, 39.18], [1.98, 6.89, 38.33], [1.98, 3.33, 38.33], [0.45, 3.72, 37.48], [7.08, 6.5, 37.48], [5.29, 4.72, 36.65], [2.23, 5.5, 36.65], [0.2, 5.11, 35.8], [3.76, 5.11, 35.8], [0.58, 3.09, 34.95], [6.95, 7.12, 34.98], [1.6, 5.34, 34.05], [5.91, 4.88, 34.12], [1.98, 3.33, 33.21], [1.99, 6.9, 33.24], [0.41, 0.15, 32.48], [7.1, 2.99, 32.41], [1.85, 4.76, 31.45], [5.82, 5.44, 31.57], [3.9, 5.13, 30.79], [0.27, 5.12, 30.67], [0.51, 6.68, 29.91], [0.03, 3.59, 29.8], [1.86, 1.4, 46.77], [5.67, 1.7, 46.77], [3.76, 1.55, 45.85], [0.2, 1.55, 46.11], [4.06, 6.69, 45.22], [3.47, 3.53, 45.21], [5.17, 1.76, 44.19], [2.36, 1.33, 44.19], [5.54, 6.89, 43.42], [5.54, 3.33, 43.41], [3.99, 3.71, 42.59], [3.54, 6.5, 42.59], [5.29, 1.15, 41.71], [2.23, 1.94, 41.71], [0.2, 1.55, 40.86], [3.76, 1.55, 40.86], [4.15, 3.08, 40.02], [3.37, 0.01, 40.01], [1.59, 1.8, 39.18], [5.94, 1.3, 39.18], [5.54, 3.33, 38.33], [5.54, 6.89, 38.33], [4.01, 0.15, 37.48], [3.51, 2.94, 37.48], [1.73, 1.15, 36.65], [5.79, 1.94, 36.65], [3.76, 1.55, 35.8], [0.2, 1.55, 35.8], [4.13, 6.66, 34.96], [3.38, 3.57, 34.96], [5.2, 1.78, 34.14], [2.37, 1.33, 34.06], [5.55, 6.9, 33.29], [5.58, 3.32, 33.29], [4.02, 3.66, 32.44], [3.55, 6.55, 32.42], [5.3, 1.23, 31.64], [2.15, 1.89, 31.44], [0.07, 1.44, 30.74], [3.77, 1.63, 30.71], [4.02, 3.17, 29.88], [3.64, 0.13, 29.78]], "largest_force_eV_per_A": 0.019}, "notes_on_the_results": {"warnings": ["Y₂Ti₂O₇'s bare levels, and so the dipole, are those of its partly filled plane, and may be far from a real surface's. So may the line-up, where the crystals hardly bond.", "In the slab of HfGeO₄, the elements' potentials have shifted from the bulk's by amounts that differ by 0.55 eV, and their mean places its edges."]}, "run_times": ["structure search with the learned potential PET-MAD and D3 (172 atoms): 500 s on 16 vCPUs (AMD EPYC).", "r²SCAN+rVV10 potentials and edges of a bulk crystal in our DFT code, 2 runs (12 to 22 atoms): 6 to 8 s each on 16 vCPUs (AMD EPYC).", "HSE06 band edges of a bulk crystal in our DFT code (22 atoms): 8 s on 60 vCPUs (AMD EPYC).", "HSE06 band edges of a bulk crystal in our DFT code (12 atoms): 11 s on 16 vCPUs (AMD EPYC).", "r²SCAN+rVV10 relaxation of a slab in our DFT code, 5 runs (84 to 172 atoms): 59 to 548 s each on 16 vCPUs (AMD EPYC, Intel Xeon).", "r²SCAN+rVV10 single point of a slab in our DFT code, 5 runs (84 to 172 atoms): 58 to 443 s each on 16 vCPUs (AMD EPYC, Intel Xeon)."]}